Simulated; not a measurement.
{"formula": "AgHf2S4", "space_group": "Fd-3m", "property": "orbital make-up of the electronic states", "method": {"name": "r²SCAN, with Löwdin's projections of the states", "program": "our DFT code", "known_error": "In our tests on 61 crystals, our DFT code and VASP agreed within 0.05 eV on a centre and 1 point on a share nine times in ten, but another choice of orbitals often changes a share by 10 to 60% of itself, and typically moves a centre by 0.1 eV, or by 0.3 for an early metal's d and 0.7 for a metal's p."}, "notes": ["Our DFT code projects the states on free atoms' orbitals, made orthogonal by Löwdin's method, and our own script averages over energy, so counts and shares are approximate.", "A shell's centre is the mean energy of the middle 80% of its filled states, over all its element's atoms, and its marks are the means around their 10% and 90% points. Its count includes its share of the bonds, so a formally empty shell has one too.", "Energies are from the Fermi level, and states are counted down to −12 eV, or −17 for Hf 5d and S 3p. A shell may have gaps between its marks, so its centre is a mean and needn't be a level. Weight in a distant band can pull a mark far out, and the centre too.", "Densities of states are of both spins, and are converged to about 5%, except beside narrow peaks and in dips. Those at the Fermi level are averaged over about 0.1 eV, so beside a steep edge they take in its tail.", "The rest of the states lies in shells that aren't named, such as most elements' outer s, or in no orbital, as between the atoms. Most metals' empty p shells aren't projected on, so their neighbours' counts and shares take in part of that weight.", "These states are calculated without spin–orbit coupling, which would split Hf 5d."], "values": {"filled_shells": {"Ag 4d": {"electrons_per_atom": 9.8, "centre_eV": -4.85, "lower_mark_eV": -6.3, "upper_mark_eV": -2.9}, "Hf 5d": {"electrons_per_atom": 2.7, "centre_eV": null, "lower_mark_eV": null, "upper_mark_eV": -0.7}, "S 3p": {"electrons_per_atom": 4.7, "centre_eV": -4.8, "lower_mark_eV": -6.6, "upper_mark_eV": -2.8}}, "states_at_the_fermi_level_per_eV_per_atom": 0.46, "mean_states_per_eV_per_atom_in_ranges_from_the_fermi_level": {"−1.5 to 0 eV": 0.096, "−0.3 to 0 eV": 0.32, "0 to 0.3 eV": 0.5, "0 to 1.5 eV": 0.51}, "shares_at_the_fermi_level_percent": {"Hf 5d": 78, "S 3p": 11, "Ag 4d": 1, "the rest": 10}, "states_at_the_fermi_level_per_eV_per_atom_of_its_element": {"Ag 4d": 0.025, "Hf 5d": 1.26, "S 3p": 0.088}}, "structure": {"origin_choice": 2, "cell": {"a": 10.639}, "sites": [["Ag", "8a", 0.125, 0.125, 0.125], ["Hf", "16d", 0.5, 0.5, 0.5], ["S", "32e", 0.2592, 0.2592, 0.2592]], "relaxed_in": "r²SCAN", "starting_structure": "a guess, made by putting other elements into a structure that a learned potential had relaxed, and scaling its cell"}, "ground_state": {"method": "r²SCAN", "program": "our DFT code", "energy_above_hull_meV_per_atom": 98, "magnetic_order": "none"}, "notes_on_the_results": {"notes": ["Part of Hf 5d lies far down, among the s bands, which pull its lower mark down to −12.7 eV, and can pull its centre too, which comes out at −5.13 eV, so neither is given as a value.", "Within 1.5 eV of the Fermi level the density of states, per eV and atom and averaged over about 0.1 eV, is highest (0.68) at the upper end of that range. Unaveraged, it is under 0.002, as in a gap or a very light band, from about −1.78 to −0.83 eV."]}, "run_times": {"this_property": ["Our DFT code, r²SCAN single point with density of states (14 atoms, 6×6×6 k-mesh, 11×11×11 k-mesh for the density of states): 13 s on 16 vCPUs (Intel Xeon)."]}}